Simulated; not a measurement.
{"material": "I4/mmm NbGa₃(001) on Fm-3m Mg₂Si(111)", "family": "metals on semiconductors and insulators", "design": {"substrate": "Mg2Si", "film": "NbGa3", "fit": 1}, "method": "One abrupt interface between two stoichiometric slabs in vacuum, at 0 K, with the film strained to the substrate. Indices are on the axes of each space group's standard setting. Each crystal was relaxed beforehand in r²SCAN+rVV10 in VASP. The learned potential PET-MAD ranked its faces and endings, and with D3 chose the arrangement, and but for magnetic metals and some other magnets set the film's thinning and inner displacements and each slab's far face, which DFT holds as they are. r²SCAN+rVV10 in our DFT code (PAW, 480 eV, dipole correction) relaxed up to 6 Å on each side of the interface, and the same atoms of each slab alone, for up to three pairs of endings. The values are those of the pair with the highest work of separation less the cost of its two cuts, which is the potential's less what the bare slabs gain in DFT. Band edges are those of the unstrained bulk crystals in HSE06, plus any spin–orbit shift from r²SCAN in VASP, lined up by the atoms' potentials in each slab's middle, and followed to the interface along any field there.", "check_against_measurements": {"summary": "The barriers were compared with published measurements on 249 pairs, whatever face was measured and with a pair's two barriers related by its measured gap, and were 0.45 eV off for electrons and 0.53 for holes (root mean square), with the largest misses on wide gaps. Their differences between two substrates under one metal beat predicting none, though for electrons only narrowly without the gaps of over 5 eV, but those between two metals on one substrate didn't: they were 0.44 eV off against 0.38, though 70% of those measured at 0.2 eV or more had the right sign. The works were compared with those of 62 pairs, mostly from liquid drops on ceramics or glass and then raised by 28% (the median by which the solid metals' calculated surface energies exceed their liquids' measured surface tensions), and were 0.76 J/m² too high on average, most of all on nitrides, SiC and diamond, and their differences were worse than predicting none (1.04 against 0.54 J/m²). The dipole is unchecked. Where two metals' barriers were calculated to differ by 0.65 eV or more, the measured difference was typically a third of that, so a ranking of metals is the calculation's, and may not hold in real contacts. The 25 electron barriers that were calculated at 0.6 eV or less, with 1.5 eV or more for holes, were 0.5 eV too low on average. About a fifth of the library was added after this comparison: most of its magnets, ordered alloys and semimetals, every crystal of over 24 atoms, and those with Pr, Nd or a noble gas. Eleven electron barriers with those metals, seven of them Cr's, were then 0.77 eV off, or 0.43 without Cr on BN, which was 2.2 eV too low. Three more were stopped unfinished.", "properties": {"electron barrier": {"bar": "missed, with an error in a change of substrate of 0.63 eV, against a bar of 0.40 and 1.31 for predicting no change", "least_change_taken_as_resolved": "0.65 eV"}, "hole barrier": {"bar": "missed, with an error in a change of substrate of 0.80 eV, against a bar of 0.40 and 1.71 for predicting no change", "least_change_taken_as_resolved": "0.8 eV"}}, "failed": {"a barrier's change between two metals on one substrate": "an error of 0.44 eV, against a bar of 0.40 and 0.38 for predicting no change", "work of separation": "an error in a change of 1.04 J/m², against a bar of 0.45 and 0.54 for predicting no change"}}, "known_limit": "Against measurements of liquid metals on crystals with a gap, this method's works of separation did worse than predicting no change. They are those of ideal, clean faces, and can be many times the measured ones, above all on diamond, SiC and nitrides. Our DFT code often warns that a k-mesh, which is shifted off Γ, lacks the crystal's symmetry. For 107 bulk crystals with that warning, the HSE06 gaps were within 0.1 eV of VASP's. Its effect on the slabs is untested.", "warnings": ["Nothing tests how far the two crystals would react in time, or whether this interface could be grown. Other faces, endings or oxygen contents can give very different values."], "caution": "Some of these results are doubtful; see the notes after them.", "substrate": {"formula": "Mg2Si", "space_group": "Fm-3m", "lattice_lengths_A": [6.322, 6.322, 6.322], "face": "(111)", "cells_in_the_ending": 1, "outer_planes_before_relaxing": "Mg, Si at 0.9 Å, Mg at 1.8 Å", "on_the_relaxed_bare_face": "each element's outermost atom lies at a depth of 0.0 Å for Mg and 0.7 Å for Si", "hse06_gap_eV": 0.54, "r2scan_rvv10_gap_without_spin_orbit_coupling_eV": 0.4, "spin_orbit_coupling_included": false, "bare_ionisation_energy_eV": 3.44, "bare_electron_affinity_eV": 2.9}, "film": {"formula": "NbGa3", "space_group": "I4/mmm", "lattice_lengths_A": [3.779, 3.779, 8.69], "face": "(001)", "cells_in_the_ending": 1, "outer_planes_before_relaxing": "NbGa, Ga₂ at 2.2 Å", "on_the_relaxed_bare_face": "each element's outermost atom lies at a depth of 0.0 Å for Ga and 0.5 Å for Nb", "note": "The lattice lengths are the unstrained crystal's, and the bare levels the strained film's.", "bare_work_function_eV": 4.38}, "fit": "6 cells of NbGa₃(001) on 5 of Mg₂Si(111), with [010] along [1-21], in 86.5 Å² and 177 atoms; the film is strained by +2.4% and −1.4% in the plane and −0.1% along its normal", "values": {"electron_barrier_eV": -0.03, "hole_barrier_eV": 0.57, "work_of_separation_J_per_m2": 1.38, "shortest_distance_across_A": 2.53, "interface_dipole_eV": 1.51}, "standard_errors": {"electron_barrier_eV": 0.2, "hole_barrier_eV": 0.2, "interface_dipole_eV": 0.2}, "definitions": {"electron_barrier_eV": "The substrate's conduction edge less the Fermi level.", "hole_barrier_eV": "The Fermi level less the substrate's valence edge.", "work_of_separation_J_per_m2": "The energy to part the interface into two relaxed slabs, with the film still strained.", "shortest_distance_across_A": "The shortest distance between an atom of the substrate and one of the film.", "interface_dipole_eV": "How far joining raises the film's levels against the substrate's, from where a common vacuum level puts them.", "standard_errors": "Rough allowances for tied endings, a field in a slab, charge in r²SCAN's bands or a semimetal's gap on the k-mesh. They aren't statistical, and leave out the method's own error."}, "search": ["the learned potential PET-MAD, with D3's dispersion, relaxed 32 placings of 2 pairs of endings, and has a work of separation of 1.89 J/m² for this one", "Mg₂Si ends, before relaxing and in one cell of its face, in Mg, Si at 0.9 Å, Mg at 1.8 Å", "NbGa₃ ends, before relaxing and in one cell of its face, in NbGa, Ga₂ at 2.2 Å"], "other_endings": ["in the same DFT with NbGa₃ ending in Ga₂, NbGa at 2.2 Å, which ranks 0.36 J/m² behind: electron barrier 0.14 eV, hole barrier 0.40 eV, dipole +1.60 eV and work of separation 1.12 J/m², with a bare work function of 4.64 eV for NbGa₃ and Ga–Mg nearest across (its joined cell's furthest atom, of Ga, moved 0.36 Å)"], "bonding": "shortest distance across 2.53 Å (Ga–Mg, the film's atom first); contacts within 1.17 times their covalent radii and 0.7 Å of both atoms' shortest: Ga–Mg 6.9 per nm² at 2.53–2.82 Å, Nb–Mg 8.1 per nm² at 2.84–3.30 Å, Nb–Si 5.8 per nm² at 2.88–3.01 Å", "structure": {"cell_A": [[0.0, 7.743, 0.0], [-11.175, -3.871, 0.0], [0.0, 0.0, 50.4]], "symbols": "Mg Si Mg Mg Si Mg Mg Si Mg Mg Si Mg Mg Si Mg Mg Si Mg Mg Si Mg Mg Si Mg Mg Si Mg Mg Si Mg Mg Si Mg Mg Si Mg Mg Si Mg Mg Si Mg Mg Si Mg Mg Si Mg Mg Si Mg Mg Si Mg Mg Si Mg Mg Si Mg Mg Si Mg Mg Si Mg Mg Si Mg Mg Si Mg Mg Si Mg Mg Si Mg Mg Si Mg Mg Si Mg Mg Si Mg Mg Si Mg Mg Si Mg Mg Si Mg Mg Si Mg Mg Si Mg Mg Si Mg Ga Ga Nb Ga Ga Ga Nb Ga Ga Ga Nb Ga Ga Ga Nb Ga Ga Ga Nb Ga Ga Ga Nb Ga Ga Ga Nb Ga Ga Ga Nb Ga Ga Ga Nb Ga Ga Ga Nb Ga Ga Ga Nb Ga Ga Ga Nb Ga Ga Ga Nb Ga Ga Ga Nb Ga Ga Ga Nb Ga Ga Ga Nb Ga Ga Ga Nb Ga Ga Ga Nb Ga", "substrate_atoms": 105, "positions_from_the_learned_potential_A": [[-8.94, 2.58, 6.99], [-8.94, 0.0, 7.67], [-6.7, 1.29, 8.66], [-8.94, 0.0, 10.44], [-6.7, 1.29, 11.37], [-8.94, 2.58, 12.27], [-6.71, 1.29, 14.09], [-8.94, 2.58, 15.01], [-8.94, 0.0, 15.92], [-8.94, 2.58, 17.74], [-8.94, 0.0, 18.66], [-6.71, 1.29, 19.57], [-8.94, 0.0, 21.39], [-6.71, 1.29, 22.31], [-8.94, 2.58, 23.22], [-6.71, 1.29, 25.04], [-8.96, 2.59, 25.97], [-8.94, -0.0, 26.86], [-8.97, 2.58, 28.68], [-8.96, 0.02, 29.58], [-6.66, 1.37, 30.15], [-4.47, 2.58, 6.99], [-4.47, 0.0, 7.67], [-2.23, 1.29, 8.66], [-4.47, 0.0, 10.44], [-2.23, 1.29, 11.37], [-4.47, 2.58, 12.27], [-2.24, 1.29, 14.09], [-4.47, 2.58, 15.01], [-4.47, 0.0, 15.92], [-4.47, 2.58, 17.74], [-4.47, 0.0, 18.66], [-2.24, 1.29, 19.57], [-4.47, 0.0, 21.39], [-2.24, 1.29, 22.31], [-4.47, 2.58, 23.22], [-2.24, 1.29, 25.04], [-4.48, 2.56, 25.9], [-4.47, 0.01, 26.92], [-4.5, 2.65, 28.54], [-4.45, -0.05, 29.85], [-2.25, 1.44, 30.04], [-6.71, -1.29, 6.99], [-6.71, 3.87, 7.67], [-4.47, 5.16, 8.66], [-6.7, 3.87, 10.44], [-4.47, 5.16, 11.37], [-6.71, -1.29, 12.27], [-4.47, 5.16, 14.09], [-6.71, -1.29, 15.01], [-6.71, 3.87, 15.92], [-6.71, -1.29, 17.74], [-6.71, 3.87, 18.66], [-4.47, 5.16, 19.57], [-6.71, 3.87, 21.39], [-4.47, 5.16, 22.31], [-6.71, -1.29, 23.22], [-4.47, 5.16, 25.04], [-6.69, -1.28, 25.97], [-6.71, 3.87, 26.85], [-6.68, -1.29, 28.69], [-6.69, 3.89, 29.57], [-4.44, 5.06, 30.28], [-11.18, -1.29, 6.99], [-11.18, -3.87, 7.67], [-8.94, -2.58, 8.66], [-11.17, -3.87, 10.44], [-8.94, -2.58, 11.37], [-0.0, 2.58, 12.27], [-8.94, -2.58, 14.09], [0.0, 2.58, 15.01], [0.0, 0.0, 15.92], [0.0, 2.58, 17.74], [0.0, 0.0, 18.66], [-8.94, -2.58, 19.57], [0.0, 0.0, 21.39], [-8.94, -2.58, 22.31], [0.0, 2.58, 23.22], [-8.94, -2.58, 25.04], [-11.17, -1.31, 25.91], [-0.0, 0.0, 26.92], [-11.16, -1.23, 28.55], [-0.04, 7.7, 29.84], [-9.0, -2.51, 30.15], [-2.23, 6.45, 6.99], [-2.23, 3.87, 7.67], [-11.17, 1.29, 8.66], [-2.23, 3.87, 10.44], [-11.17, 1.29, 11.37], [-2.24, 6.45, 12.27], [-0.0, 5.16, 14.09], [-2.24, 6.45, 15.01], [-2.24, 3.87, 15.92], [-2.24, 6.45, 17.74], [-2.24, 3.87, 18.66], [-0.0, 5.16, 19.57], [-2.24, 3.87, 21.39], [0.0, 5.16, 22.31], [-2.24, 6.45, 23.22], [0.0, 5.16, 25.04], [-2.24, 6.47, 25.98], [-2.24, 3.86, 26.79], [-2.24, 6.44, 28.68], [-2.24, 3.89, 29.45], [-0.04, 5.07, 30.27], [-7.86, -0.31, 43.18], [-9.72, -2.24, 43.41], [-9.72, -0.31, 40.97], [-7.85, -2.25, 41.13], [-9.72, -2.25, 38.88], [-7.86, -0.31, 38.87], [-7.85, -2.25, 36.7], [-9.71, -0.32, 36.72], [-7.84, -0.31, 34.53], [-9.72, -2.26, 34.49], [-6.04, 3.55, 32.37], [-7.8, -2.25, 32.44], [-7.86, 3.56, 43.18], [-9.72, 1.63, 43.41], [-9.72, 3.56, 40.97], [-7.85, 1.62, 41.13], [-9.72, 1.62, 38.88], [-7.86, 3.56, 38.87], [-7.85, 1.62, 36.7], [-9.72, 3.56, 36.73], [-7.87, 3.55, 34.53], [-9.69, 1.62, 34.56], [-5.91, -0.33, 32.43], [-7.9, 1.62, 32.42], [-0.41, 3.56, 43.18], [-2.27, 1.63, 43.41], [-2.27, 3.56, 40.97], [-0.4, 1.62, 41.13], [-2.27, 1.62, 38.88], [-0.41, 3.56, 38.87], [-0.41, 1.63, 36.67], [-2.26, 3.55, 36.7], [-0.39, 3.47, 34.49], [-2.26, 1.62, 34.4], [-9.8, 3.54, 32.43], [-0.34, 1.66, 32.03], [-0.41, 7.43, 43.18], [-2.27, 5.5, 43.41], [-2.27, -0.31, 40.97], [-0.4, 5.49, 41.13], [-2.27, 5.5, 38.88], [-0.41, 7.43, 38.87], [-0.41, 5.49, 36.7], [-2.26, -0.3, 36.72], [-0.41, 7.51, 34.53], [-2.26, 5.5, 34.59], [-9.66, -0.32, 32.38], [-0.43, 5.47, 32.72], [-4.13, 3.56, 43.18], [-5.99, 1.63, 43.41], [-5.99, 3.56, 40.97], [-4.13, 1.62, 41.13], [-6.0, 1.62, 38.88], [-4.13, 3.56, 38.87], [-4.13, 1.63, 36.67], [-5.99, 3.55, 36.71], [-4.14, 3.46, 34.49], [-5.99, 1.62, 34.48], [-2.27, -0.32, 32.33], [-4.18, 1.66, 32.02], [-4.13, -0.31, 43.18], [-5.99, 5.5, 43.41], [-5.99, -0.31, 40.97], [-4.13, 5.49, 41.13], [-6.0, 5.5, 38.88], [-4.13, -0.31, 38.87], [-4.13, 5.49, 36.7], [-5.99, -0.31, 36.73], [-4.13, -0.23, 34.53], [-6.02, 5.49, 34.56], [-2.26, 3.56, 32.29], [-4.1, 5.46, 32.74]], "relaxed_positions_A": [[-8.94, 2.58, 6.99], [-8.94, 0.0, 7.67], [-6.7, 1.29, 8.66], [-8.94, 0.0, 10.44], [-6.7, 1.29, 11.37], [-8.94, 2.58, 12.27], [-6.71, 1.29, 14.09], [-8.94, 2.58, 15.01], [-8.94, 0.0, 15.92], [-8.94, 2.58, 17.74], [-8.94, 0.0, 18.66], [-6.71, 1.29, 19.57], [-8.94, 0.0, 21.39], [-6.71, 1.29, 22.31], [-8.94, 2.58, 23.22], [-6.71, 1.29, 25.04], [-8.95, 2.58, 25.97], [-8.95, -0.02, 26.88], [-8.97, 2.52, 28.71], [-8.96, -0.05, 29.6], [-6.66, 1.29, 30.2], [-4.47, 2.58, 6.99], [-4.47, 0.0, 7.67], [-2.23, 1.29, 8.66], [-4.47, 0.0, 10.44], [-2.23, 1.29, 11.37], [-4.47, 2.58, 12.27], [-2.24, 1.29, 14.09], [-4.47, 2.58, 15.01], [-4.47, 0.0, 15.92], [-4.47, 2.58, 17.74], [-4.47, 0.0, 18.66], [-2.24, 1.29, 19.57], [-4.47, 0.0, 21.39], [-2.24, 1.29, 22.31], [-4.47, 2.58, 23.22], [-2.24, 1.29, 25.04], [-4.47, 2.55, 25.9], [-4.47, -0.03, 26.92], [-4.49, 2.59, 28.55], [-4.43, -0.1, 29.95], [-2.25, 1.43, 30.06], [-6.71, -1.29, 6.99], [-6.71, 3.87, 7.67], [-4.47, 5.16, 8.66], [-6.7, 3.87, 10.44], [-4.47, 5.16, 11.37], [-6.71, -1.29, 12.27], [-4.47, 5.16, 14.09], [-6.71, -1.29, 15.01], [-6.71, 3.87, 15.92], [-6.71, -1.29, 17.74], [-6.71, 3.87, 18.66], [-4.47, 5.16, 19.57], [-6.71, 3.87, 21.39], [-4.47, 5.16, 22.31], [-6.71, -1.29, 23.22], [-4.47, 5.16, 25.04], [-6.69, -1.29, 25.98], [-6.7, 3.85, 26.87], [-6.69, -1.35, 28.71], [-6.7, 3.82, 29.59], [-4.46, 4.98, 30.27], [-11.18, -1.29, 6.99], [-11.18, -3.87, 7.67], [-8.94, -2.58, 8.66], [-11.17, -3.87, 10.44], [-8.94, -2.58, 11.37], [0.0, 2.58, 12.27], [-8.94, -2.58, 14.09], [0.0, 2.58, 15.01], [0.0, 0.0, 15.92], [0.0, 2.58, 17.74], [0.0, 0.0, 18.66], [-8.94, -2.58, 19.57], [0.0, 0.0, 21.39], [-8.94, -2.58, 22.31], [0.0, 2.58, 23.22], [-8.94, -2.58, 25.04], [-11.18, -1.32, 25.9], [-0.01, -0.03, 26.92], [-11.16, -1.28, 28.56], [-0.06, 7.64, 29.94], [-9.0, -2.58, 30.2], [-2.23, 6.45, 6.99], [-2.23, 3.87, 7.67], [-11.17, 1.29, 8.66], [-2.23, 3.87, 10.44], [-11.17, 1.29, 11.37], [-2.24, 6.45, 12.27], [0.0, 5.16, 14.09], [-2.24, 6.45, 15.01], [-2.24, 3.87, 15.92], [-2.24, 6.45, 17.74], [-2.24, 3.87, 18.66], [0.0, 5.16, 19.57], [-2.24, 3.87, 21.39], [0.0, 5.16, 22.31], [-2.24, 6.45, 23.22], [0.0, 5.16, 25.04], [-2.24, 6.46, 25.99], [-2.24, 3.86, 26.81], [-2.24, 6.4, 28.75], [-2.24, 3.86, 29.47], [-0.02, 4.98, 30.27], [-7.85, -0.26, 43.3], [-9.71, -2.19, 43.53], [-9.71, -0.26, 41.09], [-7.85, -2.2, 41.25], [-9.71, -2.19, 39.0], [-7.85, -0.26, 38.99], [-7.85, -2.19, 36.83], [-9.71, -0.26, 36.79], [-7.84, -0.26, 34.63], [-9.7, -2.19, 34.58], [-6.04, 3.61, 32.46], [-7.77, -2.17, 32.45], [-7.85, 3.62, 43.3], [-9.71, 1.68, 43.53], [-9.71, 3.61, 41.09], [-7.85, 1.67, 41.25], [-9.71, 1.68, 39.0], [-7.85, 3.61, 38.99], [-7.84, 1.68, 36.83], [-9.72, 3.62, 36.81], [-7.85, 3.61, 34.63], [-9.69, 1.67, 34.66], [-5.91, -0.24, 32.58], [-7.93, 1.71, 32.43], [-0.4, 3.62, 43.3], [-2.26, 1.68, 43.53], [-2.26, 3.61, 41.09], [-0.4, 1.67, 41.25], [-2.26, 1.68, 39.0], [-0.4, 3.61, 38.99], [-0.41, 1.68, 36.79], [-2.26, 3.6, 36.77], [-0.4, 3.55, 34.59], [-2.26, 1.67, 34.46], [-9.79, 3.62, 32.58], [-0.35, 1.72, 32.1], [-0.4, 7.49, 43.3], [-2.26, 5.55, 43.53], [-2.26, -0.26, 41.09], [-0.4, 5.55, 41.25], [-2.26, 5.55, 39.0], [-0.4, 7.49, 38.99], [-0.41, 5.55, 36.81], [-2.26, -0.25, 36.78], [-0.39, 7.54, 34.63], [-2.26, 5.54, 34.65], [-9.65, -0.26, 32.47], [-0.43, 5.54, 32.7], [-4.13, 3.62, 43.3], [-5.98, 1.68, 43.53], [-5.98, 3.61, 41.09], [-4.12, 1.67, 41.25], [-5.99, 1.68, 39.0], [-4.12, 3.61, 38.99], [-4.11, 1.68, 36.79], [-5.98, 3.61, 36.79], [-4.12, 3.55, 34.59], [-6.0, 1.68, 34.58], [-2.26, -0.25, 32.35], [-4.17, 1.72, 32.1], [-4.13, -0.26, 43.3], [-5.98, 5.55, 43.53], [-5.98, -0.26, 41.09], [-4.12, 5.55, 41.25], [-5.99, 5.55, 39.0], [-4.12, -0.26, 38.99], [-4.11, 5.54, 36.81], [-5.98, -0.26, 36.81], [-4.13, -0.2, 34.63], [-6.01, 5.54, 34.66], [-2.26, 3.62, 32.34], [-4.09, 5.54, 32.7]], "largest_force_eV_per_A": 0.07}, "notes_on_the_results": {"warnings": ["The Fermi level has reached r²SCAN's own conduction band, whose carriers hold it back, so the barriers are less sure. The edges are read just behind the relaxed atoms.", "A negative barrier's size isn't reliable, since the edges were corrected after the charge had settled, and the k-mesh misses the band's extremum. It means that there is little or no barrier, and that the other is about the gap."]}, "run_times": ["structure search with the learned potential PET-MAD and D3 (177 atoms): 333 s on 16 vCPUs (AMD EPYC).", "r²SCAN+rVV10 potentials and edges of a bulk crystal in our DFT code (3 atoms): 5 s on 16 vCPUs (AMD EPYC).", "HSE06 band edges of a bulk crystal in our DFT code (3 atoms): 7 s on 16 vCPUs (AMD EPYC).", "r²SCAN+rVV10 relaxation of a slab in our DFT code, 5 runs (72 to 177 atoms): 83 to 490 s each on 16 vCPUs (AMD EPYC).", "r²SCAN+rVV10 single point of a slab in our DFT code, 5 runs (72 to 177 atoms): 88 to 731 s each on 16 vCPUs (AMD EPYC, Intel Xeon)."]}